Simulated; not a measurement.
{"series": "A free film of wurtzite (P6₃mc) GaN with (0001) faces, 6 layers of cations thick, in a 2×2 cell, at its crystal's own lattice, with n × (F⁻ added on the polarisation's positive face and H⁺ added on its negative one) in the cell", "what_changes": "the number n", "about": "These values are gathered from the members' own records, and the series may have further members that aren't given here. A pair of members is compared in the methods that have both. The methods disagree on it if two put it in opposite orders, each by more than any stated margin, and it's otherwise too close to tell if one is within that margin. Signs are counted likewise. A percentage is null where the mean size is within the margin. Agreement between methods doesn't show that they're right.", "quantities": [{"quantity": "the film's energy over the compound's usual crystal, against free HF at 0 K, in meV per cation", "methods_and_checks": ["Single points, in VASP unless another code is named, on r²SCAN+rVV10 structures that the learned potential PET-MAD searched, at 0 K with static nuclei. One-shot HSE06 is HSE06's energy and levels on r²SCAN+rVV10's orbitals, without self-consistency. It hasn't been checked against measurements. A search with twice the effort, from another seed, found a lower form, by over 0.02 J/m², in 3 of 34 films with an ending or moved ions that keep their phase. The largest gain was 0.09 J/m², or 8% of their mean surface energy. The records give the forms so found, but a film with no such start may have missed as much."], "members": [{"member": "n = 1", "note": "A film that we count as having left this phase is 0.36 J/m² lower in r²SCAN+rVV10. Its faces have over 11 μC/cm² of uncancelled charge. The relaxation of the film didn't fully settle, and a force of 0.02 eV/Å is left. The gap of the film is closed in r²SCAN+rVV10, so electrons may have moved between its faces or into empty states. Its k-mesh is then too coarse, so its energies and the vacuum's step are unsure, and no band edge is given. A triplet of the film lies 0.47 eV lower in r²SCAN+rVV10. The values are those without spin. Any faces with which it leaves its phase are passed over, so its faces needn't be those that it has at other thicknesses.", "r²SCAN+rVV10": 412.3, "r²SCAN": 375.7, "PBEsol": 355.1, "LDA": 371.0}, {"member": "n = 2", "note": "Its faces have over 11 μC/cm² of uncancelled charge. The gap of the film is closed in r²SCAN+rVV10, so electrons may have moved between its faces or into empty states. Its k-mesh is then too coarse, so its energies and the vacuum's step are unsure, and no band edge is given.", "r²SCAN+rVV10": 205.0, "r²SCAN": 172.6, "PBEsol": 167.0, "LDA": 170.6}, {"member": "n = 3", "r²SCAN+rVV10": 46.2, "r²SCAN": 19.1, "PBEsol": 30.5, "LDA": 23.0, "one-shot HSE06": 31.1}, {"member": "n = 4", "note": "Its faces have over 11 μC/cm² of uncancelled charge. The relaxation of the film didn't fully settle, and a force of 0.03 eV/Å is left. The gap of the film is closed in r²SCAN+rVV10, so electrons may have moved between its faces or into empty states. Its k-mesh is then too coarse, so its energies and the vacuum's step are unsure, and no band edge is given.", "r²SCAN+rVV10": 56.4, "r²SCAN": 36.0, "PBEsol": 50.1, "LDA": 31.7}], "agreement": {"margin": 3.0, "all methods": {"on_each_member's_sign": {"agree": 4, "disagree": 0}, "on_each_pair's_order": {"agree": 6, "disagree": 0}}, "r²SCAN against r²SCAN+rVV10": {"on_each_member's_sign": {"agree": 4, "disagree": 0}, "on_each_pair's_order": {"agree": 6, "disagree": 0}, "mean_difference": -29.1, "mean_absolute_difference_as_percent_of_the_mean_size": 16.2, "mean_absolute_difference_in_changes_between_members_as_percent_of_their_mean_size": 4.3}, "PBEsol against r²SCAN+rVV10": {"on_each_member's_sign": {"agree": 4, "disagree": 0}, "on_each_pair's_order": {"agree": 6, "disagree": 0}, "mean_difference": -29.3, "mean_absolute_difference_as_percent_of_the_mean_size": 16.3, "mean_absolute_difference_in_changes_between_members_as_percent_of_their_mean_size": 14.0}, "LDA against r²SCAN+rVV10": {"on_each_member's_sign": {"agree": 4, "disagree": 0}, "on_each_pair's_order": {"agree": 6, "disagree": 0}, "mean_difference": -30.9, "mean_absolute_difference_as_percent_of_the_mean_size": 17.2, "mean_absolute_difference_in_changes_between_members_as_percent_of_their_mean_size": 5.1}}}, {"quantity": "the energy of the change from the bare film, against free HF at 0 K, in eV for each pair of charges", "methods_and_checks": ["Single points, in VASP unless another code is named, on r²SCAN+rVV10 structures that the learned potential PET-MAD searched, at 0 K with static nuclei. One-shot HSE06 is HSE06's energy and levels on r²SCAN+rVV10's orbitals, without self-consistency. It hasn't been checked against measurements. A search with twice the effort, from another seed, found a lower form, by over 0.02 J/m², in 3 of 34 films with an ending or moved ions that keep their phase. The largest gain was 0.09 J/m², or 8% of their mean surface energy. The records give the forms so found, but a film with no such start may have missed as much."], "members": [{"member": "n = 1", "note": "A film that we count as having left this phase is 0.36 J/m² lower in r²SCAN+rVV10. Its faces have over 11 μC/cm² of uncancelled charge. The relaxation of the film didn't fully settle, and a force of 0.02 eV/Å is left. The gap of the film is closed in r²SCAN+rVV10, so electrons may have moved between its faces or into empty states. Its k-mesh is then too coarse, so its energies and the vacuum's step are unsure, and no band edge is given. A triplet of the film lies 0.47 eV lower in r²SCAN+rVV10. The values are those without spin. Any faces with which it leaves its phase are passed over, so its faces needn't be those that it has at other thicknesses.", "r²SCAN+rVV10": -5.482, "r²SCAN": -5.44, "PBEsol": -5.004, "LDA": -5.229}, {"member": "n = 2", "note": "Its faces have over 11 μC/cm² of uncancelled charge. The gap of the film is closed in r²SCAN+rVV10, so electrons may have moved between its faces or into empty states. Its k-mesh is then too coarse, so its energies and the vacuum's step are unsure, and no band edge is given.", "r²SCAN+rVV10": -5.228, "r²SCAN": -5.157, "PBEsol": -4.759, "LDA": -5.019}, {"member": "n = 3", "r²SCAN+rVV10": -4.756, "r²SCAN": -4.666, "PBEsol": -4.265, "LDA": -4.527}, {"member": "n = 4", "note": "Its faces have over 11 μC/cm² of uncancelled charge. The relaxation of the film didn't fully settle, and a force of 0.03 eV/Å is left. The gap of the film is closed in r²SCAN+rVV10, so electrons may have moved between its faces or into empty states. Its k-mesh is then too coarse, so its energies and the vacuum's step are unsure, and no band edge is given.", "r²SCAN+rVV10": -3.506, "r²SCAN": -3.398, "PBEsol": -3.081, "LDA": -3.343}], "agreement": {"margin": 0.03, "all methods": {"on_each_member's_sign": {"agree": 4, "disagree": 0}, "on_each_pair's_order": {"agree": 6, "disagree": 0}}, "r²SCAN against r²SCAN+rVV10": {"on_each_member's_sign": {"agree": 4, "disagree": 0}, "on_each_pair's_order": {"agree": 6, "disagree": 0}, "mean_difference": 0.0777, "mean_absolute_difference_as_percent_of_the_mean_size": 1.6, "mean_absolute_difference_in_changes_between_members_as_percent_of_their_mean_size": 3.4}, "PBEsol against r²SCAN+rVV10": {"on_each_member's_sign": {"agree": 4, "disagree": 0}, "on_each_pair's_order": {"agree": 6, "disagree": 0}, "mean_difference": 0.466, "mean_absolute_difference_as_percent_of_the_mean_size": 9.8, "mean_absolute_difference_in_changes_between_members_as_percent_of_their_mean_size": 3.2}, "LDA against r²SCAN+rVV10": {"on_each_member's_sign": {"agree": 4, "disagree": 0}, "on_each_pair's_order": {"agree": 6, "disagree": 0}, "mean_difference": 0.213, "mean_absolute_difference_as_percent_of_the_mean_size": 4.5, "mean_absolute_difference_in_changes_between_members_as_percent_of_their_mean_size": 4.5}}}, {"quantity": "the vacuum's level beside the polarisation's negative face, over that beside its positive one, in eV", "methods_and_checks": ["Single points, in VASP unless another code is named, on r²SCAN+rVV10 structures that the learned potential PET-MAD searched, at 0 K with static nuclei. One-shot HSE06 is HSE06's energy and levels on r²SCAN+rVV10's orbitals, without self-consistency. It hasn't been checked against measurements. A search with twice the effort, from another seed, found a lower form, by over 0.02 J/m², in 3 of 34 films with an ending or moved ions that keep their phase. The largest gain was 0.09 J/m², or 8% of their mean surface energy. The records give the forms so found, but a film with no such start may have missed as much. With hydrogen on the faces, the levels depend on which of several nearly tied arrangements is lowest. In 33 of our first 94 watered films with several forms, those within 0.1 eV of each other differed by over 0.5 eV in the vacuum's step, and by up to 1.9 eV, or 30% of an ionisation energy."], "members": [{"member": "n = 1", "note": "A film that we count as having left this phase is 0.36 J/m² lower in r²SCAN+rVV10. Its faces have over 11 μC/cm² of uncancelled charge. The relaxation of the film didn't fully settle, and a force of 0.02 eV/Å is left. The gap of the film is closed in r²SCAN+rVV10, so electrons may have moved between its faces or into empty states. Its k-mesh is then too coarse, so its energies and the vacuum's step are unsure, and no band edge is given. A triplet of the film lies 0.47 eV lower in r²SCAN+rVV10. The values are those without spin. Any faces with which it leaves its phase are passed over, so its faces needn't be those that it has at other thicknesses.", "r²SCAN+rVV10": 0.58, "r²SCAN": 0.42, "PBEsol": 0.49, "LDA": 0.52}, {"member": "n = 2", "note": "Its faces have over 11 μC/cm² of uncancelled charge. The gap of the film is closed in r²SCAN+rVV10, so electrons may have moved between its faces or into empty states. Its k-mesh is then too coarse, so its energies and the vacuum's step are unsure, and no band edge is given.", "r²SCAN+rVV10": 0.89, "r²SCAN": 0.89, "PBEsol": 0.59, "LDA": 0.56}, {"member": "n = 3", "r²SCAN+rVV10": -3.37, "r²SCAN": -3.39, "PBEsol": -3.38, "LDA": -3.45}, {"member": "n = 4", "note": "Its faces have over 11 μC/cm² of uncancelled charge. The relaxation of the film didn't fully settle, and a force of 0.03 eV/Å is left. The gap of the film is closed in r²SCAN+rVV10, so electrons may have moved between its faces or into empty states. Its k-mesh is then too coarse, so its energies and the vacuum's step are unsure, and no band edge is given.", "r²SCAN+rVV10": -6.13, "r²SCAN": -6.29, "PBEsol": -6.11, "LDA": -6.23}], "agreement": {"margin": 0.05, "all methods": {"on_each_member's_sign": {"agree": 4, "disagree": 0}, "on_each_pair's_order": {"agree": 5, "disagree": 0, "too_close_to_tell": 1}}, "r²SCAN against r²SCAN+rVV10": {"on_each_member's_sign": {"agree": 4, "disagree": 0}, "on_each_pair's_order": {"agree": 6, "disagree": 0}, "mean_difference": -0.085, "mean_absolute_difference_as_percent_of_the_mean_size": 3.1, "mean_absolute_difference_in_changes_between_members_as_percent_of_their_mean_size": 2.5}, "PBEsol against r²SCAN+rVV10": {"on_each_member's_sign": {"agree": 4, "disagree": 0}, "on_each_pair's_order": {"agree": 6, "disagree": 0}, "mean_difference": -0.095, "mean_absolute_difference_as_percent_of_the_mean_size": 3.8, "mean_absolute_difference_in_changes_between_members_as_percent_of_their_mean_size": 4.2}, "LDA against r²SCAN+rVV10": {"on_each_member's_sign": {"agree": 4, "disagree": 0}, "on_each_pair's_order": {"agree": 5, "disagree": 0, "too_close_to_tell": 1}, "mean_difference": -0.143, "mean_absolute_difference_as_percent_of_the_mean_size": 5.2, "mean_absolute_difference_in_changes_between_members_as_percent_of_their_mean_size": 3.3}}}, {"quantity": "the polar shift in the film's middle, as a percentage of the crystal's", "methods_and_checks": ["Single points, in VASP unless another code is named, on r²SCAN+rVV10 structures that the learned potential PET-MAD searched, at 0 K with static nuclei. One-shot HSE06 is HSE06's energy and levels on r²SCAN+rVV10's orbitals, without self-consistency. It hasn't been checked against measurements. A search with twice the effort, from another seed, found a lower form, by over 0.02 J/m², in 3 of 34 films with an ending or moved ions that keep their phase. The largest gain was 0.09 J/m², or 8% of their mean surface energy. The records give the forms so found, but a film with no such start may have missed as much. With hydrogen on the faces, the levels depend on which of several nearly tied arrangements is lowest. In 33 of our first 94 watered films with several forms, those within 0.1 eV of each other differed by over 0.5 eV in the vacuum's step, and by up to 1.9 eV, or 30% of an ionisation energy."], "members": [{"member": "n = 1", "note": "A film that we count as having left this phase is 0.36 J/m² lower in r²SCAN+rVV10. Its faces have over 11 μC/cm² of uncancelled charge. The relaxation of the film didn't fully settle, and a force of 0.02 eV/Å is left. The gap of the film is closed in r²SCAN+rVV10, so electrons may have moved between its faces or into empty states. Its k-mesh is then too coarse, so its energies and the vacuum's step are unsure, and no band edge is given. A triplet of the film lies 0.47 eV lower in r²SCAN+rVV10. The values are those without spin. Any faces with which it leaves its phase are passed over, so its faces needn't be those that it has at other thicknesses.", "r²SCAN+rVV10": 89.0}, {"member": "n = 2", "note": "Its faces have over 11 μC/cm² of uncancelled charge. The gap of the film is closed in r²SCAN+rVV10, so electrons may have moved between its faces or into empty states. Its k-mesh is then too coarse, so its energies and the vacuum's step are unsure, and no band edge is given.", "r²SCAN+rVV10": 85.0}, {"member": "n = 3", "r²SCAN+rVV10": 101.0}, {"member": "n = 4", "note": "Its faces have over 11 μC/cm² of uncancelled charge. The relaxation of the film didn't fully settle, and a force of 0.03 eV/Å is left. The gap of the film is closed in r²SCAN+rVV10, so electrons may have moved between its faces or into empty states. Its k-mesh is then too coarse, so its energies and the vacuum's step are unsure, and no band edge is given.", "r²SCAN+rVV10": 111.0}]}]}